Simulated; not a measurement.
{"title": "Ordered monolayers of R–NH₂ (R = 1H,1H,2H,2H-perfluorodecyl) on bare Al(111)", "method": "Plane-wave PAW DFT in VASP 6.6.1, at 0 K with no vibrations. rev-vdW-DF2 relaxed the structures, and r²SCAN+rVV10, optB88-vdW and BEEF-vdW are single points on those. The three vdW-DFs use VASP's recommended PAW datasets at 500 eV, and r²SCAN+rVV10 harder ones at 600 eV. The single points have real-space projectors, a dipole correction and on a metal a finer mesh of k-points than the relaxations. Smearing is Gaussian, of 0.15 eV on a metal and otherwise 0.03, and energies are extrapolated to none. At each density, rigid molecules with extended chains were packed from random starts, the learned potential PET-MAD-S with D3 relaxed and varied the best of those, and DFT relaxed the lowest few. The free molecule is the lowest of up to four conformers, with its chain extended.", "known_errors": "This kind of calculation missed our marks against measured monolayers, each of which was compared at its measured density, or else at the one with the lowest energy per molecule. For 33 layers the change of work function was off by 0.5 to 0.6 eV (69 to 87%, by the functional), mostly too negative, which is about as poor as guessing one value. Only 8 of those were measured from a clean face, and there rev-vdW-DF2 was off by 0.4 eV (56%). The tilts of 22 were off by 23° (109%), mostly too large. The thicknesses of 13 were off by 18%, and the densities of 18 by 19%, both mostly too small. The energies are unchecked. A second, harder search of 55 random layers found a packing over 0.1 eV lower for 3 of them, by up to 0.3 eV (16%). It moved their changes of work function, which depend strongly on the packing, by about 0.14 eV (12%) on average, and by up to 1.6 eV. Finer k-points moved 16 layers' energies by at most 0.02 eV (0.3% on average). The layer is a perfect crystal with at most three molecules in its cell, on a flat face. So small a cell can space the heads unevenly, which overstates a layer's crowding. A real layer has disordered chains, domains and pinholes, and may rebuild the face, as thiolates do on Cu, Ag and Au by binding adatoms. The search started from the stated form of the head, with acidic protons free to move, so another form may be lower. No barrier to forming the layer, or to its falling apart, was calculated. The energies leave out the entropy that a gas loses on binding, and any solvent, so they don't by themselves say which density forms. ", "face": {"name": "bare Al(111)", "made": "The slab was cut from the bulk crystal, with 4 atomic layers. The lowest 2 are held at the bulk's places. It keeps the lattice constants of r²SCAN+rVV10, and was relaxed again in each layer's own cell.", "known_error": "This slab is thin: in single points with six more planes, three layers bound 0.05 to 0.14 eV (3 to 4%) more weakly, and their changes of work function were up to 0.1 eV (8%) more negative."}, "molecule": {"formula": "C₁₀H₆F₁₇N", "smiles": "NCCC(F)(F)C(F)(F)C(F)(F)C(F)(F)C(F)(F)C(F)(F)C(F)(F)C(F)(F)F", "R": "1H,1H,2H,2H-perfluorodecyl"}, "equation": "R–NH₂ → RNH₂*", "notation": "* marks what is on the face, and a negative energy is downhill from the clean face and the gas. A tilt is from the face's normal, and the thickness runs from the clean face's highest atom to each molecule's highest, both other than H, and is averaged over the cell's molecules. The change of work function is that of the vacuum level over the face, against that under the slab.", "layers": [{"molecules_per_nm²": 3.63, "area_per_molecule_Å²": 27.6, "molecules_in_the_cell": 1, "k_points": "8×8", "energy_of_the_equation_per_molecule_eV": {"rev-vdW-DF2": -1.4, "r²SCAN+rVV10": -1.61, "optB88-vdW": -1.9, "BEEF-vdW": -1.39}, "energy_per_area_in_rev-vdW-DF2_eV_per_nm²": -5.1, "change_of_work_function_eV": {"rev-vdW-DF2": -1.26, "r²SCAN+rVV10": -1.48, "optB88-vdW": -1.23, "BEEF-vdW": -1.24}, "work_function_of_the_clean_slab_eV": {"rev-vdW-DF2": 4.27, "r²SCAN+rVV10": 4.17, "optB88-vdW": 4.23, "BEEF-vdW": 4.28}, "tilt_of_each_tail_degrees": [31], "thickness_Å": 14.4, "gauche_bonds_within_the_cell's_tails": 0, "each_molecule's_bonds_to_the_face_Å": ["N–Al 2.14"], "packings_relaxed_with_the_potential": 72, "DFT's_other_packings_above_it_eV_per_molecule": [0.03, 0.03]}, {"molecules_per_nm²": 2.9, "area_per_molecule_Å²": 34.4, "molecules_in_the_cell": 1, "k_points": "6×9", "energy_of_the_equation_per_molecule_eV": {"rev-vdW-DF2": -1.34, "r²SCAN+rVV10": -1.54, "optB88-vdW": -1.87, "BEEF-vdW": -1.18}, "energy_per_area_in_rev-vdW-DF2_eV_per_nm²": -3.9, "change_of_work_function_eV": {"rev-vdW-DF2": -1.21, "r²SCAN+rVV10": -1.34, "optB88-vdW": -1.19, "BEEF-vdW": -1.2}, "work_function_of_the_clean_slab_eV": {"rev-vdW-DF2": 4.24, "r²SCAN+rVV10": 4.13, "optB88-vdW": 4.2, "BEEF-vdW": 4.26}, "tilt_of_each_tail_degrees": [49], "thickness_Å": 11.8, "gauche_bonds_within_the_cell's_tails": 0, "each_molecule's_bonds_to_the_face_Å": ["N–Al 2.16"], "packings_relaxed_with_the_potential": 80, "DFT's_other_packings_above_it_eV_per_molecule": [0.05, 0.06]}, {"molecules_per_nm²": 2.42, "area_per_molecule_Å²": 41.3, "molecules_in_the_cell": 1, "k_points": "6×8", "energy_of_the_equation_per_molecule_eV": {"rev-vdW-DF2": -1.44, "r²SCAN+rVV10": -1.62, "optB88-vdW": -1.92, "BEEF-vdW": -1.37}, "energy_per_area_in_rev-vdW-DF2_eV_per_nm²": -3.5, "change_of_work_function_eV": {"rev-vdW-DF2": -1.18, "r²SCAN+rVV10": -1.3, "optB88-vdW": -1.18, "BEEF-vdW": -1.15}, "work_function_of_the_clean_slab_eV": {"rev-vdW-DF2": 4.27, "r²SCAN+rVV10": 4.16, "optB88-vdW": 4.21, "BEEF-vdW": 4.27}, "tilt_of_each_tail_degrees": [56], "thickness_Å": 10.4, "gauche_bonds_within_the_cell's_tails": 0, "each_molecule's_bonds_to_the_face_Å": ["N–Al 2.15"], "packings_relaxed_with_the_potential": 80, "DFT's_other_packings_above_it_eV_per_molecule": [0.01]}], "between_the_densities": {"molecules_per_nm²_with_the_lowest_energy_per_molecule": {"rev-vdW-DF2": 2.42, "r²SCAN+rVV10": 2.42, "optB88-vdW": 2.42, "BEEF-vdW": 3.63}, "one_density_is_within_0.05_eV_of_the_lowest_in_every_method": true, "energy_of_each_added_molecule_eV": {"from 2.42 to 2.90 per nm²": {"rev-vdW-DF2": -0.8, "r²SCAN+rVV10": -1.1, "optB88-vdW": -1.6, "BEEF-vdW": -0.2}, "from 2.90 to 3.63 per nm²": {"rev-vdW-DF2": -1.6, "r²SCAN+rVV10": -1.9, "optB88-vdW": -2.0, "BEEF-vdW": -2.2}}, "note": "An added molecule's energy is a small difference between two layers, which magnifies their errors several times."}, "structure_of_one_layer": {"molecules_per_nm²": 3.63, "cell_Å": [[2.82, 4.885, 0.0], [-2.82, 4.885, 0.0], [0.0, 0.0, 42.0]], "atoms_Å": ["Al -1.41 4.07 1.00 held", "Al 0.00 3.26 3.30 held", "Al 1.40 2.43 5.70", "Al 0.01 6.50 8.08", "Al 0.00 1.63 1.00 held", "Al -1.41 5.70 3.30 held", "Al 0.00 4.88 5.70", "Al 1.41 4.07 8.06", "Al 0.00 6.51 1.00 held", "Al 1.41 5.70 3.30 held", "Al -0.01 0.01 5.68", "Al -1.41 4.08 8.03", "Al 1.41 4.07 1.00 held", "Al 0.00 8.14 3.30 held", "Al -1.41 2.43 5.69", "Al -0.00 1.66 8.34", "N 0.04 1.45 10.47", "C -0.26 2.58 11.36", "C -0.28 2.24 12.85", "C 1.09 2.01 13.45", "F 1.86 3.15 13.36", "F 1.79 1.01 12.77", "C 1.00 1.57 14.95", "F 0.25 2.50 15.61", "F 0.34 0.37 14.96", "C 2.35 1.39 15.73", "F 3.12 0.48 15.04", "F 2.99 2.59 15.75", "C 2.18 0.87 17.20", "F 1.35 1.73 17.86", "F 1.60 -0.36 17.15", "C 3.52 0.75 18.02", "F 4.10 1.98 18.08", "F 4.35 -0.10 17.35", "C 3.34 0.21 19.49", "F 2.79 -1.03 19.43", "F 2.49 1.05 20.15", "C 4.66 0.12 20.32", "F 5.54 -0.71 19.67", "F 5.21 1.36 20.42", "C 4.50 -0.43 21.77", "F 4.04 -1.70 21.78", "F 5.73 -0.42 22.36", "F 3.67 0.35 22.50", "H -0.62 0.67 10.62", "H 0.99 1.08 10.64", "H -1.26 2.96 11.07", "H 0.46 3.39 11.14", "H -0.74 3.07 13.41", "H -0.90 1.34 13.03"]}, "run_times": ["rev-vdW-DF2 relaxation of a molecule in VASP, with the learned potential PET-MAD-S choosing the steps, 2 runs (34 atoms): 573 to 950 s each on 32 vCPUs (AMD EPYC, Intel Xeon).", "single points of a molecule in VASP, in rev-vdW-DF2, optB88-vdW, BEEF-vdW (34 atoms): 1,063 s on 32 vCPUs (AMD EPYC).", "single points of a molecule in VASP, in r²SCAN+rVV10 (34 atoms): 461 s on 32 vCPUs (AMD EPYC).", "search over packings with the learned potential PET-MAD-S and D3, 3 runs (50 to 58 atoms): 372 to 385 s each on 16 vCPUs (AMD EPYC).", "rev-vdW-DF2 relaxation in VASP, with the learned potential PET-MAD-S choosing the steps, 11 runs (16 to 50 atoms): 446 to 2,848 s each on 16 vCPUs (AMD EPYC, Intel Xeon).", "single points in VASP, in rev-vdW-DF2, optB88-vdW, BEEF-vdW, 6 runs (16 to 50 atoms): 544 to 2,482 s each on 16 vCPUs (AMD EPYC).", "single points in VASP, in r²SCAN+rVV10, 6 runs (16 to 58 atoms): 755 to 2,978 s each on 32 vCPUs (AMD EPYC, Intel Xeon).", "single points in VASP, in rev-vdW-DF2, with spin (50 atoms): 1,109 s on 16 vCPUs (AMD EPYC).", "rev-vdW-DF2 relaxation in VASP, with the learned potential PET-MAD-S choosing the steps, 6 runs (54 to 58 atoms): 902 to 2,890 s each on 32 vCPUs (AMD EPYC, Intel Xeon).", "single points in VASP, in rev-vdW-DF2, optB88-vdW, BEEF-vdW, 2 runs (54 to 58 atoms): 1,190 to 1,738 s each on 32 vCPUs (AMD EPYC).", "single points in VASP, in rev-vdW-DF2, with spin, 2 runs (54 to 58 atoms): 845 to 898 s each on 32 vCPUs (AMD EPYC, Intel Xeon)."]}